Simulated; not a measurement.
{"material": "Fm-3m HfC(100) on P-3m1 Mg₃Sb₂(0001)", "family": "metals on semiconductors and insulators", "design": {"substrate": "Mg3Sb2", "film": "HfC", "fit": 1}, "method": "One abrupt interface between two stoichiometric slabs in vacuum, at 0 K, with the film strained to the substrate. Indices are on the axes of each space group's standard setting. Each crystal was relaxed beforehand in r²SCAN+rVV10 in VASP. The learned potential PET-MAD ranked its faces and endings, and with D3 chose the arrangement, and but for magnetic metals and some other magnets set the film's thinning and inner displacements and each slab's far face, which DFT holds as they are. r²SCAN+rVV10 in our DFT code (PAW, 480 eV, dipole correction) relaxed up to 6 Å on each side of the interface, and the same atoms of each slab alone, for up to three pairs of endings. The values are those of the pair with the highest work of separation less the cost of its two cuts, which is the potential's less what the bare slabs gain in DFT. Band edges are those of the unstrained bulk crystals in HSE06, plus any spin–orbit shift from r²SCAN in VASP, lined up by the atoms' potentials in each slab's middle, and followed to the interface along any field there.", "check_against_measurements": {"summary": "The barriers were compared with published measurements on 249 pairs, whatever face was measured and with a pair's two barriers related by its measured gap, and were 0.45 eV off for electrons and 0.53 for holes (root mean square), with the largest misses on wide gaps. Their differences between two substrates under one metal beat predicting none, though for electrons only narrowly without the gaps of over 5 eV, but those between two metals on one substrate didn't: they were 0.44 eV off against 0.38, though 70% of those measured at 0.2 eV or more had the right sign. The works were compared with those of 62 pairs, mostly from liquid drops on ceramics or glass and then raised by 28% (the median by which the solid metals' calculated surface energies exceed their liquids' measured surface tensions), and were 0.76 J/m² too high on average, most of all on nitrides, SiC and diamond, and their differences were worse than predicting none (1.04 against 0.54 J/m²). The dipole is unchecked. Where two metals' barriers were calculated to differ by 0.65 eV or more, the measured difference was typically a third of that, so a ranking of metals is the calculation's, and may not hold in real contacts. The 25 electron barriers that were calculated at 0.6 eV or less, with 1.5 eV or more for holes, were 0.5 eV too low on average. About a fifth of the library was added after this comparison: most of its magnets, ordered alloys and semimetals, every crystal of over 24 atoms, and those with Pr, Nd or a noble gas. Eleven electron barriers with those metals, seven of them Cr's, were then 0.77 eV off, or 0.43 without Cr on BN, which was 2.2 eV too low. Three more were stopped unfinished.", "properties": {"electron barrier": {"bar": "missed, with an error in a change of substrate of 0.63 eV, against a bar of 0.40 and 1.31 for predicting no change", "least_change_taken_as_resolved": "0.65 eV"}, "hole barrier": {"bar": "missed, with an error in a change of substrate of 0.80 eV, against a bar of 0.40 and 1.71 for predicting no change", "least_change_taken_as_resolved": "0.8 eV"}}, "failed": {"a barrier's change between two metals on one substrate": "an error of 0.44 eV, against a bar of 0.40 and 0.38 for predicting no change", "work of separation": "an error in a change of 1.04 J/m², against a bar of 0.45 and 0.54 for predicting no change"}}, "warnings": ["Nothing tests how far the two crystals would react in time, or whether this interface could be grown. Other faces, endings or oxygen contents can give very different values."], "caution": "Some of these results are doubtful; see the notes after them.", "substrate": {"formula": "Mg3Sb2", "space_group": "P-3m1", "lattice_lengths_A": [4.559, 4.559, 7.203], "face": "(0001)", "cells_in_the_ending": 1, "outer_planes_before_relaxing": "Mg, Sb at 1.0 Å, Mg at 2.6 Å", "on_the_relaxed_bare_face": "each element's outermost atom lies at a depth of 0.0 Å for Mg and 0.7 Å for Sb", "hse06_gap_eV": 0.52, "r2scan_rvv10_gap_without_spin_orbit_coupling_eV": 0.54, "spin_orbit_coupling_included": true, "bare_ionisation_energy_eV": 3.57, "bare_electron_affinity_eV": 3.05}, "film": {"formula": "HfC", "space_group": "Fm-3m", "lattice_lengths_A": [4.632, 4.632, 4.632], "face": "(100)", "cells_in_the_ending": 1, "outer_planes_before_relaxing": "HfC, HfC at 2.3 Å", "on_the_relaxed_bare_face": "each element's outermost atom lies at a depth of 0.0 Å for C and 0.1 Å for Hf", "note": "The lattice lengths are the unstrained crystal's, and the bare levels the strained film's.", "bare_work_function_eV": 4.27}, "fit": "5 cells of HfC(100) on 3 of Mg₃Sb₂(0001), with [001] along [11-20], in 54.0 Å² and 110 atoms; the film is strained by +2.3% and −1.6% in the plane and +0.1% along its normal", "values": {"electron_barrier_eV": -0.24, "hole_barrier_eV": 0.76, "work_of_separation_J_per_m2": 1.39, "shortest_distance_across_A": 2.13, "interface_dipole_eV": 1.46}, "standard_errors": {"electron_barrier_eV": 0.24, "hole_barrier_eV": 0.24, "interface_dipole_eV": 0.24}, "definitions": {"electron_barrier_eV": "The substrate's conduction edge less the Fermi level.", "hole_barrier_eV": "The Fermi level less the substrate's valence edge.", "work_of_separation_J_per_m2": "The energy to part the interface into two relaxed slabs, with the film still strained.", "shortest_distance_across_A": "The shortest distance between an atom of the substrate and one of the film.", "interface_dipole_eV": "How far joining raises the film's levels against the substrate's, from where a common vacuum level puts them.", "standard_errors": "Rough allowances for tied endings, a field in a slab, charge in r²SCAN's bands or a semimetal's gap on the k-mesh. They aren't statistical, and leave out the method's own error."}, "search": ["the learned potential PET-MAD, with D3's dispersion, relaxed 32 placings, and has a work of separation of 1.54 J/m² for this one", "Mg₃Sb₂ ends, before relaxing and in one cell of its face, in Mg, Sb at 1.0 Å, Mg at 2.6 Å", "HfC ends, before relaxing and in one cell of its face, in HfC, HfC at 2.3 Å"], "other_endings": [], "bonding": "shortest distance across 2.13 Å (C–Mg, the film's atom first); contacts within 1.17 times their covalent radii and 0.7 Å of both atoms' shortest: C–Mg 5.6 per nm² at 2.13–2.19 Å, C–Sb 1.9 per nm² at 2.27 Å, Hf–Sb 1.9 per nm² at 3.63 Å", "structure": {"cell_A": [[4.559, 0.0, 0.0], [-2.28, 11.845, 0.0], [0.0, 0.0, 51.2]], "symbols": "Mg Sb Mg Sb Mg Mg Sb Mg Sb Mg Mg Sb Mg Sb Mg Mg Sb Mg Sb Mg Mg Sb Mg Sb Mg Mg Sb Mg Sb Mg Mg Sb Mg Sb Mg Mg Sb Mg Sb Mg Mg Sb Mg Sb Mg Mg Sb Mg Sb Mg Mg Sb Mg Sb Mg Mg Sb Mg Sb Mg Hf C Hf C Hf C Hf C Hf C Hf C Hf C Hf C Hf C Hf C Hf C Hf C Hf C Hf C Hf C Hf C Hf C Hf C Hf C Hf C Hf C Hf C Hf C Hf C Hf C", "substrate_atoms": 60, "positions_from_the_learned_potential_A": [[2.28, 1.32, 6.52], [-0.0, 2.64, 7.23], [0.01, 0.0, 8.96], [2.28, 1.32, 10.55], [0.0, 2.63, 11.56], [2.28, 1.32, 13.48], [0.0, 2.63, 14.48], [0.0, 0.0, 16.12], [2.28, 1.32, 17.76], [0.0, 2.63, 18.76], [2.28, 1.32, 20.68], [0.0, 2.63, 21.68], [0.0, 0.0, 23.32], [2.28, 1.32, 24.96], [0.0, 2.63, 25.96], [2.28, 1.32, 27.88], [-0.0, 2.56, 29.1], [2.28, 11.59, 30.63], [2.28, 1.18, 33.24], [0.0, 3.1, 33.25], [-0.0, 5.27, 6.52], [2.28, 6.59, 7.23], [2.29, 3.95, 8.96], [0.0, 5.26, 10.55], [2.28, 6.58, 11.56], [0.0, 5.26, 13.48], [2.28, 6.58, 14.48], [2.28, 3.95, 16.12], [0.0, 5.26, 17.76], [2.28, 6.58, 18.76], [0.0, 5.26, 20.68], [2.28, 6.58, 21.68], [2.28, 3.95, 23.32], [0.0, 5.26, 24.96], [2.28, 6.58, 25.96], [0.0, 5.26, 27.88], [2.28, 6.59, 28.78], [2.28, 4.13, 30.32], [0.0, 5.45, 31.86], [2.28, 6.08, 33.26], [2.28, 9.22, 6.52], [-0.0, 10.53, 7.23], [0.01, 7.9, 8.96], [2.28, 9.21, 10.55], [0.0, 10.53, 11.56], [2.28, 9.21, 13.48], [0.0, 10.53, 14.48], [0.0, 7.9, 16.12], [2.28, 9.21, 17.76], [0.0, 10.53, 18.76], [2.28, 9.21, 20.68], [0.0, 10.53, 21.68], [0.0, 7.9, 23.32], [2.28, 9.21, 24.96], [0.0, 10.53, 25.96], [2.28, 9.21, 27.88], [-0.0, 10.57, 28.94], [0.0, 7.94, 30.31], [2.29, 9.09, 32.03], [0.01, 8.27, 33.3], [0.0, 10.61, 44.61], [2.28, 10.61, 44.68], [2.28, 10.61, 42.35], [0.0, 10.61, 42.4], [0.0, 10.61, 40.08], [2.28, 10.61, 40.07], [2.28, 10.6, 37.81], [0.0, 10.61, 37.76], [0.0, 10.61, 35.57], [2.28, 10.62, 35.51], [2.28, 3.5, 44.61], [0.0, 3.5, 44.68], [0.0, 3.5, 42.35], [2.28, 3.5, 42.4], [2.28, 3.5, 40.08], [0.0, 3.5, 40.07], [0.0, 3.5, 37.79], [2.28, 3.5, 37.73], [2.28, 3.5, 35.55], [0.0, 3.49, 35.43], [0.0, 1.13, 44.61], [2.28, 1.13, 44.68], [2.28, 1.13, 42.35], [0.0, 1.13, 42.4], [0.0, 1.13, 40.08], [2.28, 1.13, 40.07], [2.28, 1.13, 37.8], [0.0, 1.13, 37.75], [0.0, 1.06, 35.55], [2.28, 1.11, 35.49], [2.28, 8.24, 44.61], [0.0, 8.24, 44.68], [0.0, 8.24, 42.35], [2.28, 8.24, 42.4], [2.28, 8.24, 40.08], [0.0, 8.24, 40.07], [0.0, 8.23, 37.79], [2.28, 8.23, 37.74], [2.28, 8.32, 35.52], [0.0, 8.25, 35.44], [0.0, 5.87, 44.61], [2.28, 5.87, 44.68], [2.28, 5.87, 42.35], [0.0, 5.87, 42.4], [0.0, 5.87, 40.08], [2.28, 5.87, 40.07], [2.28, 5.89, 37.78], [0.0, 5.87, 37.72], [0.0, 5.85, 35.52], [2.28, 5.87, 35.41]], "relaxed_positions_A": [[2.28, 1.32, 6.52], [-0.0, 2.64, 7.23], [0.01, 0.0, 8.96], [2.28, 1.32, 10.55], [0.0, 2.63, 11.56], [2.28, 1.32, 13.48], [0.0, 2.63, 14.48], [0.0, 0.0, 16.12], [2.28, 1.32, 17.76], [0.0, 2.63, 18.76], [2.28, 1.32, 20.68], [0.0, 2.63, 21.68], [0.0, 0.0, 23.32], [2.28, 1.32, 24.96], [0.0, 2.63, 25.96], [2.28, 1.32, 27.88], [0.0, 2.58, 29.08], [2.28, 11.56, 30.71], [2.28, 1.22, 33.28], [0.0, 3.12, 33.33], [-0.0, 5.27, 6.52], [2.28, 6.59, 7.23], [2.29, 3.95, 8.96], [0.0, 5.26, 10.55], [2.28, 6.58, 11.56], [0.0, 5.26, 13.48], [2.28, 6.58, 14.48], [2.28, 3.95, 16.12], [0.0, 5.26, 17.76], [2.28, 6.58, 18.76], [0.0, 5.26, 20.68], [2.28, 6.58, 21.68], [2.28, 3.95, 23.32], [0.0, 5.26, 24.96], [2.28, 6.58, 25.96], [0.0, 5.26, 27.88], [2.28, 6.6, 28.75], [2.28, 4.17, 30.35], [0.0, 5.44, 31.87], [2.28, 6.04, 33.31], [2.28, 9.22, 6.52], [-0.0, 10.53, 7.23], [0.01, 7.9, 8.96], [2.28, 9.21, 10.55], [0.0, 10.53, 11.56], [2.28, 9.21, 13.48], [0.0, 10.53, 14.48], [0.0, 7.9, 16.12], [2.28, 9.21, 17.76], [0.0, 10.53, 18.76], [2.28, 9.21, 20.68], [0.0, 10.53, 21.68], [0.0, 7.9, 23.32], [2.28, 9.21, 24.96], [0.0, 10.53, 25.96], [2.28, 9.21, 27.88], [-0.0, 10.57, 28.92], [0.0, 7.95, 30.32], [2.28, 9.03, 32.03], [0.0, 8.24, 33.34], [0.0, 10.59, 44.66], [2.28, 10.59, 44.74], [2.28, 10.59, 42.41], [0.0, 10.59, 42.46], [0.0, 10.59, 40.13], [2.28, 10.59, 40.13], [2.28, 10.59, 37.86], [0.0, 10.59, 37.8], [0.0, 10.6, 35.62], [2.28, 10.61, 35.56], [2.28, 3.48, 44.66], [0.0, 3.48, 44.74], [0.0, 3.49, 42.41], [2.28, 3.48, 42.46], [2.28, 3.49, 40.13], [0.0, 3.49, 40.13], [0.0, 3.48, 37.84], [2.28, 3.48, 37.78], [2.28, 3.48, 35.61], [0.0, 3.48, 35.49], [0.0, 1.12, 44.66], [2.28, 1.12, 44.74], [2.28, 1.12, 42.41], [0.0, 1.12, 42.46], [0.0, 1.12, 40.13], [2.28, 1.12, 40.13], [2.28, 1.12, 37.85], [0.0, 1.12, 37.8], [0.0, 1.06, 35.59], [2.28, 1.09, 35.55], [2.28, 8.22, 44.66], [0.0, 8.22, 44.74], [0.0, 8.22, 42.41], [2.28, 8.22, 42.46], [2.28, 8.22, 40.13], [0.0, 8.23, 40.13], [0.0, 8.22, 37.85], [2.28, 8.22, 37.78], [2.28, 8.3, 35.58], [0.0, 8.26, 35.47], [0.0, 5.85, 44.66], [2.28, 5.85, 44.74], [2.28, 5.86, 42.41], [0.0, 5.85, 42.46], [0.0, 5.85, 40.13], [2.28, 5.86, 40.13], [2.28, 5.87, 37.84], [0.0, 5.86, 37.77], [0.0, 5.83, 35.58], [2.28, 5.84, 35.45]], "largest_force_eV_per_A": 0.015}, "notes_on_the_results": {"known_limit": "Against measurements of liquid metals on crystals with a gap, this method's works of separation did worse than predicting no change. They are those of ideal, clean faces, and can be many times the measured ones, above all on diamond, SiC and nitrides. ", "warnings": ["The Fermi level has reached r²SCAN's own conduction band, whose carriers hold it back, so the barriers are less sure. The edges are read just behind the relaxed atoms.", "A negative barrier's size isn't reliable, since the edges were corrected after the charge had settled, and the k-mesh misses the band's extremum. It means that there is little or no barrier, and that the other is about the gap.", "The joined cell has rearranged, moving an atom of Mg in Mg₃Sb₂ by 2.3 Å, and another search could end elsewhere.", "The crystals have begun to react or mix, and the values include that. These atoms have lost at least half of their shortest bonds to their own crystal, and are bonded to the other: 1 Sb of Mg₃Sb₂ (from Mg to C)."]}, "run_times": ["structure search with the learned potential PET-MAD and D3 (110 atoms): 94 s on 16 vCPUs (Intel Xeon).", "r²SCAN+rVV10 potentials and edges of a bulk crystal in our DFT code (5 atoms): 9 s on 16 vCPUs (AMD EPYC).", "HSE06 band edges of a bulk crystal in our DFT code (5 atoms): 8 s on 16 vCPUs (AMD EPYC).", "r²SCAN+rVV10 relaxation of a slab in our DFT code, 3 runs (50 to 110 atoms): 57 to 571 s each on 16 vCPUs (Intel Xeon).", "r²SCAN+rVV10 single point of a slab in our DFT code, 3 runs (50 to 110 atoms): 75 to 785 s each on 16 vCPUs (Intel Xeon)."]}